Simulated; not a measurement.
{"material": "P2₁/c Ba₃As₁₄(010) on F-43m BN(110)", "family": "junctions of semiconductors and insulators", "design": {"substrate": "BN F-43m", "film": "Ba3As14", "fit": 1}, "method": "One abrupt interface between two stoichiometric slabs in vacuum, at 0 K, with the film strained to the substrate. Indices are on the axes of each space group's standard setting. Each crystal was relaxed beforehand in r²SCAN+rVV10 in VASP. The learned potential PET-MAD ranked its faces and endings, and with D3 chose the arrangement, and but for magnetic metals and some other magnets set the film's thinning and inner displacements and each slab's far face, which DFT holds as they are. r²SCAN+rVV10 in our DFT code (PAW, 480 eV, dipole correction) relaxed up to 6 Å on each side of the interface, and the same atoms of each slab alone, for up to three pairs of endings. The values are those of the pair with the highest work of separation less the cost of its two cuts, which is the potential's less what the bare slabs gain in DFT. Band edges are those of the unstrained bulk crystals in HSE06, plus any spin–orbit shift from r²SCAN in VASP, lined up by the atoms' potentials in each slab's middle, and followed to the interface along any field there.", "check_against_measurements": {"summary": "The valence offsets were compared with published measurements on 103 pairs, whatever face was measured, and the conduction offsets on 40, many of them derived from measured gaps. They were 0.91 and 0.93 eV off (root mean square). Half of the valence offsets were within 0.38 eV, but 19 missed by over 1 eV, and the worst by 3.9 eV. Sorted afterwards, those with a face that is said to be made neutral by a partly filled plane, or with a warning of a field, did no better than predicting no change, and those with a gap of over 6 eV were about 1.2 eV off. The work and the dipole are unchecked. About a fifth of the library was added after this comparison: most of its magnets, ordered alloys and semimetals, every crystal of over 24 atoms, and those with Pr, Nd or a noble gas.", "properties": {"valence offset": {"bar": "missed, with a mean error in a change of 0.92 eV, against a bar of 0.35 and 1.76 for predicting no change", "least_change_taken_as_resolved": "0.95 eV"}, "conduction offset": {"bar": "missed, with a mean error in a change of 0.70 eV, against a bar of 0.35 and 1.42 for predicting no change", "least_change_taken_as_resolved": "0.95 eV"}}}, "known_limit": "Our DFT code often warns that a k-mesh, which is shifted off Γ, lacks the crystal's symmetry. For 107 bulk crystals with that warning, the HSE06 gaps were within 0.1 eV of VASP's. Its effect on the slabs is untested.", "warnings": ["Only those faces of Ba₃As₁₄ that have small cells were tried, so it may have one of lower energy.", "Nothing tests how far the two crystals would react in time, or whether this interface could be grown. Other faces, endings or oxygen contents can give very different values."], "caution": "Some of these results are doubtful; see the notes after them.", "substrate": {"formula": "BN", "space_group": "F-43m", "lattice_lengths_A": [3.611, 3.611, 3.611], "face": "(110)", "cells_in_the_ending": 1, "outer_planes_before_relaxing": "BN, BN at 1.3 Å, BN at 2.6 Å", "on_the_relaxed_bare_face": "each element's outermost atom lies at a depth of 0.0 Å for N and 0.2 Å for B", "hse06_gap_eV": 5.79, "r2scan_rvv10_gap_without_spin_orbit_coupling_eV": 4.96, "spin_orbit_coupling_included": false, "bare_ionisation_energy_eV": 7.94, "bare_electron_affinity_eV": 2.15}, "film": {"formula": "Ba3As14", "space_group": "P2_1/c", "lattice_lengths_A": [6.878, 13.681, 12.175], "face": "(010)", "cells_in_the_ending": 1, "outer_planes_before_relaxing": "As, As at 0.8 Å, As at 1.3 Å, BaAs at 1.8 Å (the cut goes through a plane of As₂, and leaves it partly filled, with As)", "on_the_relaxed_bare_face": "each element's outermost atom lies at a depth of 0.0 Å for As and 2.2 Å for Ba", "note": "The lattice lengths are the unstrained crystal's, and the bare levels the strained film's.", "hse06_gap_eV": 1.76, "r2scan_rvv10_gap_without_spin_orbit_coupling_eV": 1.4, "spin_orbit_coupling_included": true, "bare_ionisation_energy_eV": 5.55, "bare_electron_affinity_eV": 3.79}, "fit": "1 cell of Ba₃As₁₄(010) on 8 of BN(110), with [100] along [001], in 73.7 Å² and 244 atoms; the film is strained by +5.0% and +1.4% in the plane and −1.8% along its normal", "values": {"valence_offset_eV": 2.03, "conduction_offset_eV": -2.01, "work_of_separation_J_per_m2": 0.42, "shortest_distance_across_A": 2.13, "interface_dipole_eV": -0.36, "alignment": "straddling (type I), with the lower conduction edge in Ba₃As₁₄ and the higher valence edge in Ba₃As₁₄"}, "standard_errors": {}, "definitions": {"valence_offset_eV": "The film's valence edge less the substrate's.", "conduction_offset_eV": "The film's conduction edge less the substrate's.", "work_of_separation_J_per_m2": "The energy to part the interface into two relaxed slabs, with the film still strained.", "shortest_distance_across_A": "The shortest distance between an atom of the substrate and one of the film.", "interface_dipole_eV": "How far joining raises the film's levels against the substrate's, from where a common vacuum level puts them."}, "search": ["the learned potential PET-MAD, with D3's dispersion, relaxed 32 placings, and has a work of separation of 0.42 J/m² for this one", "BN ends, before relaxing and in one cell of its face, in BN, BN at 1.3 Å, BN at 2.6 Å", "Ba₃As₁₄ ends, before relaxing and in one cell of its face, in As, As at 0.8 Å, As at 1.3 Å, BaAs at 1.8 Å (the cut goes through a plane of As₂, and leaves it partly filled, with As)"], "other_endings": [], "bonding": "shortest distance across 2.13 Å (As–B, the film's atom first); contacts within 1.17 times their covalent radii and 0.7 Å of both atoms' shortest: As–B 1.4 per nm² at 2.13 Å, Ba–N 1.4 per nm² at 3.13 Å", "structure": {"cell_A": [[0.0, 7.221, 0.0], [-10.212, 0.0, 0.0], [0.0, 0.0, 56.0]], "symbols": "B N B N B N B N B N B N B N B N B N B N B N B N B N B N B N B N B N B N B N B N B N B N B N B N B N B N B N B N B N B N B N B N B N B N B N B N B N B N B N B N B N B N B N B N B N B N B N B N B N B N B N B N B N B N B N B N B N B N B N B N B N B N B N B N B N B N B N B N B N B N B N B N B N B N B N B N B N B N B N B N B N B N B N B N B N B N B N B N As As As Ba As As As As Ba As As As As Ba As As As As As As Ba As As As As Ba As As As As Ba As As As As As As Ba As As As As Ba As As As As Ba As As As As As As Ba As As As As Ba As As As As Ba As As As", "substrate_atoms": 176, "positions_from_the_learned_potential_A": [[-7.66, 3.42, 7.25], [-6.38, 2.76, 7.03], [-6.38, 1.8, 8.26], [-7.66, 0.92, 8.28], [-7.66, 7.22, 9.6], [-6.38, 2.71, 9.58], [-6.38, 1.81, 10.85], [-7.66, 0.9, 10.85], [-7.66, 3.61, 12.13], [-6.38, 2.71, 12.13], [-6.38, 1.81, 13.4], [-7.66, 0.9, 13.4], [-7.66, 0.0, 14.68], [-6.38, 2.71, 14.68], [-6.38, 1.81, 15.96], [-7.66, 0.9, 15.96], [-7.66, 0.0, 17.2], [-6.38, 2.7, 17.24], [-6.39, 1.8, 18.54], [-7.66, 0.93, 18.55], [-7.67, 7.0, 19.54], [-6.39, 2.79, 19.84], [-7.66, 7.03, 7.25], [-6.38, 6.38, 7.03], [-6.38, 5.41, 8.26], [-7.66, 4.53, 8.28], [-7.66, 3.61, 9.6], [-6.38, 6.32, 9.58], [-6.38, 5.42, 10.85], [-7.66, 4.51, 10.85], [-7.66, 7.22, 12.13], [-6.38, 6.32, 12.13], [-6.38, 5.42, 13.4], [-7.66, 4.51, 13.4], [-7.66, 3.61, 14.68], [-6.38, 6.32, 14.68], [-6.38, 5.42, 15.96], [-7.66, 4.51, 15.96], [-7.66, 3.6, 17.2], [-6.38, 6.32, 17.23], [-6.38, 5.41, 18.52], [-7.65, 4.54, 18.5], [-7.67, 3.46, 19.53], [-6.38, 6.37, 19.78], [-5.11, 3.42, 7.25], [-3.83, 2.76, 7.03], [-3.83, 1.8, 8.26], [-5.11, 0.92, 8.28], [-5.11, 7.22, 9.6], [-3.83, 2.71, 9.58], [-3.83, 1.81, 10.85], [-5.11, 0.9, 10.85], [-5.11, 3.61, 12.13], [-3.83, 2.71, 12.13], [-3.83, 1.81, 13.4], [-5.11, 0.9, 13.4], [-5.11, 0.0, 14.68], [-3.83, 2.71, 14.68], [-3.83, 1.81, 15.96], [-5.11, 0.9, 15.96], [-5.1, 7.22, 17.2], [-3.83, 2.7, 17.23], [-3.82, 1.8, 18.54], [-5.11, 0.93, 18.55], [-5.1, 7.02, 19.55], [-3.84, 2.79, 19.77], [-5.11, 7.03, 7.25], [-3.83, 6.38, 7.03], [-3.83, 5.41, 8.26], [-5.11, 4.53, 8.28], [-5.11, 3.61, 9.6], [-3.83, 6.32, 9.58], [-3.83, 5.42, 10.85], [-5.11, 4.51, 10.85], [-5.11, 7.22, 12.13], [-3.83, 6.32, 12.13], [-3.83, 5.42, 13.4], [-5.11, 4.51, 13.4], [-5.11, 3.61, 14.68], [-3.83, 6.32, 14.68], [-3.83, 5.42, 15.96], [-5.11, 4.51, 15.96], [-5.1, 3.6, 17.2], [-3.83, 6.32, 17.23], [-3.83, 5.42, 18.54], [-5.11, 4.53, 18.53], [-5.1, 3.44, 19.55], [-3.84, 6.36, 19.78], [-2.55, 3.42, 7.25], [-1.28, 2.76, 7.03], [-1.28, 1.8, 8.26], [-2.55, 0.92, 8.28], [-2.55, 7.22, 9.6], [-1.28, 2.71, 9.58], [-1.28, 1.81, 10.85], [-2.55, 0.9, 10.85], [-2.55, 3.61, 12.13], [-1.28, 2.71, 12.13], [-1.28, 1.81, 13.4], [-2.55, 0.9, 13.4], [-2.55, 0.0, 14.68], [-1.28, 2.71, 14.68], [-1.28, 1.81, 15.96], [-2.55, 0.9, 15.96], [-2.55, 0.0, 17.21], [-1.28, 2.7, 17.23], [-1.27, 1.79, 18.54], [-2.56, 0.92, 18.55], [-2.55, 7.02, 19.59], [-1.28, 2.79, 19.74], [-2.55, 7.03, 7.25], [-1.28, 6.38, 7.03], [-1.28, 5.41, 8.26], [-2.55, 4.53, 8.28], [-2.55, 3.61, 9.6], [-1.28, 6.32, 9.58], [-1.28, 5.42, 10.85], [-2.55, 4.51, 10.85], [-2.55, 7.22, 12.13], [-1.28, 6.32, 12.13], [-1.28, 5.42, 13.4], [-2.55, 4.51, 13.4], [-2.55, 3.61, 14.68], [-1.28, 6.32, 14.68], [-1.28, 5.42, 15.96], [-2.55, 4.51, 15.96], [-2.55, 3.61, 17.21], [-1.28, 6.32, 17.23], [-1.28, 5.43, 18.55], [-2.56, 4.54, 18.52], [-2.55, 3.44, 19.53], [-1.29, 6.35, 19.77], [-0.0, 3.42, 7.25], [-8.94, 2.76, 7.03], [-8.94, 1.8, 8.26], [-0.0, 0.92, 8.28], [-10.21, 7.22, 9.6], [-8.94, 2.71, 9.58], [-8.94, 1.81, 10.85], [-10.21, 0.9, 10.85], [0.0, 3.61, 12.13], [-8.94, 2.71, 12.13], [-8.94, 1.81, 13.4], [-10.21, 0.9, 13.4], [-10.21, 0.0, 14.68], [-8.94, 2.71, 14.68], [-8.94, 1.81, 15.96], [0.0, 0.9, 15.96], [-10.21, 0.01, 17.24], [-8.94, 2.71, 17.23], [-8.95, 1.8, 18.53], [-10.21, 0.92, 18.54], [-10.21, 7.12, 19.79], [-8.93, 2.82, 19.79], [-0.0, 7.03, 7.25], [-8.94, 6.38, 7.03], [-8.94, 5.41, 8.26], [-0.0, 4.53, 8.28], [-10.21, 3.61, 9.6], [-8.94, 6.32, 9.58], [-8.94, 5.42, 10.85], [-10.21, 4.51, 10.85], [0.0, 7.22, 12.13], [-8.94, 6.32, 12.13], [-8.94, 5.42, 13.4], [-10.21, 4.51, 13.4], [-10.21, 3.61, 14.68], [-8.94, 6.32, 14.68], [-8.94, 5.42, 15.96], [0.0, 4.51, 15.96], [-0.01, 3.61, 17.2], [-8.93, 6.32, 17.22], [-8.94, 5.42, 18.52], [-0.0, 4.55, 18.51], [-0.01, 3.46, 19.52], [-8.92, 6.32, 19.73], [-4.66, 4.57, 48.97], [-6.16, 6.25, 48.06], [-8.2, 4.99, 47.65], [-2.44, 5.38, 46.77], [-4.94, 2.88, 47.33], [-7.24, 3.16, 46.48], [-5.26, 6.42, 45.77], [-1.35, 2.71, 45.27], [-8.36, 7.21, 45.14], [-5.37, 4.11, 45.13], [-1.42, 0.49, 44.43], [-9.7, 3.93, 44.16], [-1.85, 4.19, 43.3], [-4.51, 1.25, 43.09], [-8.69, 2.31, 42.71], [-0.44, 0.91, 42.24], [-7.02, 6.25, 42.25], [-1.93, 2.65, 41.44], [-5.54, 4.52, 41.44], [-3.58, 5.93, 40.98], [-9.61, 4.86, 40.6], [-6.96, 0.58, 40.4], [-4.61, 0.31, 39.51], [-6.57, 4.13, 39.26], [-0.04, 0.69, 38.56], [-3.28, 3.55, 38.48], [-6.51, 6.39, 38.4], [-10.2, 2.95, 37.71], [-1.94, 6.77, 37.45], [-9.81, 6.51, 36.55], [-7.16, 2.23, 36.36], [-2.98, 1.16, 36.0], [-1.03, 2.57, 35.53], [-4.65, 4.46, 35.54], [-9.74, 0.84, 34.71], [-6.14, 6.19, 34.71], [-8.09, 4.77, 34.24], [-2.05, 5.84, 33.89], [-4.7, 2.9, 33.71], [-7.04, 3.15, 32.8], [-5.1, 6.57, 32.54], [-1.4, 2.78, 31.85], [-8.39, 7.16, 31.77], [-5.14, 4.3, 31.69], [-1.46, 0.52, 30.99], [-9.72, 3.93, 30.73], [-1.84, 4.2, 29.85], [-4.51, 1.25, 29.65], [-8.69, 2.31, 29.28], [-0.44, 0.91, 28.81], [-7.02, 6.25, 28.81], [-1.93, 2.65, 28.01], [-5.54, 4.52, 28.0], [-3.58, 5.93, 27.54], [-9.56, 4.75, 27.17], [-6.96, 0.6, 27.0], [-4.59, 0.39, 26.16], [-6.47, 4.2, 25.73], [-0.36, 0.12, 25.23], [-3.11, 3.54, 25.13], [-6.46, 6.48, 24.99], [-10.09, 2.41, 24.69], [-2.32, 6.68, 23.86], [-0.04, 6.15, 23.09], [-6.94, 1.94, 22.68], [-3.06, 1.33, 22.61], [-0.95, 2.55, 22.53], [-9.75, 0.81, 21.66]], "relaxed_positions_A": [[-7.66, 3.42, 7.25], [-6.38, 2.76, 7.03], [-6.38, 1.8, 8.26], [-7.66, 0.92, 8.28], [-7.66, 7.22, 9.6], [-6.38, 2.71, 9.58], [-6.38, 1.81, 10.85], [-7.66, 0.9, 10.85], [-7.66, 3.61, 12.13], [-6.38, 2.71, 12.13], [-6.38, 1.81, 13.4], [-7.66, 0.9, 13.4], [-7.66, 0.0, 14.68], [-6.38, 2.71, 14.68], [-6.38, 1.81, 15.96], [-7.66, 0.9, 15.96], [-7.66, -0.01, 17.22], [-6.38, 2.7, 17.24], [-6.38, 1.78, 18.56], [-7.66, 0.92, 18.56], [-7.66, 7.0, 19.57], [-6.39, 2.78, 19.84], [-7.66, 7.03, 7.25], [-6.38, 6.38, 7.03], [-6.38, 5.41, 8.26], [-7.66, 4.53, 8.28], [-7.66, 3.61, 9.6], [-6.38, 6.32, 9.58], [-6.38, 5.42, 10.85], [-7.66, 4.51, 10.85], [-7.66, 7.22, 12.13], [-6.38, 6.32, 12.13], [-6.38, 5.42, 13.4], [-7.66, 4.51, 13.4], [-7.66, 3.61, 14.68], [-6.38, 6.32, 14.68], [-6.38, 5.42, 15.96], [-7.66, 4.51, 15.96], [-7.66, 3.6, 17.21], [-6.38, 6.32, 17.23], [-6.38, 5.4, 18.54], [-7.65, 4.52, 18.51], [-7.67, 3.46, 19.54], [-6.37, 6.35, 19.79], [-5.11, 3.42, 7.25], [-3.83, 2.76, 7.03], [-3.83, 1.8, 8.26], [-5.11, 0.92, 8.28], [-5.11, 7.22, 9.6], [-3.83, 2.71, 9.58], [-3.83, 1.81, 10.85], [-5.11, 0.9, 10.85], [-5.11, 3.61, 12.13], [-3.83, 2.71, 12.13], [-3.83, 1.81, 13.4], [-5.11, 0.9, 13.4], [-5.11, 0.0, 14.68], [-3.83, 2.71, 14.68], [-3.83, 1.81, 15.96], [-5.11, 0.9, 15.96], [-5.1, 7.21, 17.21], [-3.83, 2.7, 17.23], [-3.82, 1.79, 18.57], [-5.1, 0.92, 18.55], [-5.1, 7.02, 19.56], [-3.83, 2.79, 19.79], [-5.11, 7.03, 7.25], [-3.83, 6.38, 7.03], [-3.83, 5.41, 8.26], [-5.11, 4.53, 8.28], [-5.11, 3.61, 9.6], [-3.83, 6.32, 9.58], [-3.83, 5.42, 10.85], [-5.11, 4.51, 10.85], [-5.11, 7.22, 12.13], [-3.83, 6.32, 12.13], [-3.83, 5.42, 13.4], [-5.11, 4.51, 13.4], [-5.11, 3.61, 14.68], [-3.83, 6.32, 14.68], [-3.83, 5.42, 15.96], [-5.11, 4.51, 15.96], [-5.1, 3.6, 17.21], [-3.83, 6.32, 17.23], [-3.83, 5.41, 18.55], [-5.11, 4.52, 18.52], [-5.1, 3.45, 19.56], [-3.84, 6.34, 19.78], [-2.55, 3.42, 7.25], [-1.28, 2.76, 7.03], [-1.28, 1.8, 8.26], [-2.55, 0.92, 8.28], [-2.55, 7.22, 9.6], [-1.28, 2.71, 9.58], [-1.28, 1.81, 10.85], [-2.55, 0.9, 10.85], [-2.55, 3.61, 12.13], [-1.28, 2.71, 12.13], [-1.28, 1.81, 13.4], [-2.55, 0.9, 13.4], [-2.55, 0.0, 14.68], [-1.28, 2.71, 14.68], [-1.28, 1.81, 15.96], [-2.55, 0.9, 15.96], [-2.55, -0.0, 17.23], [-1.28, 2.7, 17.22], [-1.27, 1.78, 18.56], [-2.56, 0.92, 18.56], [-2.55, 7.03, 19.64], [-1.28, 2.79, 19.74], [-2.55, 7.03, 7.25], [-1.28, 6.38, 7.03], [-1.28, 5.41, 8.26], [-2.55, 4.53, 8.28], [-2.55, 3.61, 9.6], [-1.28, 6.32, 9.58], [-1.28, 5.42, 10.85], [-2.55, 4.51, 10.85], [-2.55, 7.22, 12.13], [-1.28, 6.32, 12.13], [-1.28, 5.42, 13.4], [-2.55, 4.51, 13.4], [-2.55, 3.61, 14.68], [-1.28, 6.32, 14.68], [-1.28, 5.42, 15.96], [-2.55, 4.51, 15.96], [-2.55, 3.6, 17.21], [-1.28, 6.32, 17.23], [-1.28, 5.44, 18.57], [-2.56, 4.54, 18.51], [-2.55, 3.45, 19.54], [-1.29, 6.33, 19.79], [-0.0, 3.42, 7.25], [-8.94, 2.76, 7.03], [-8.94, 1.8, 8.26], [-0.0, 0.92, 8.28], [-10.21, 7.22, 9.6], [-8.94, 2.71, 9.58], [-8.94, 1.81, 10.85], [-10.21, 0.9, 10.85], [0.0, 3.61, 12.13], [-8.94, 2.71, 12.13], [-8.94, 1.81, 13.4], [-10.21, 0.9, 13.4], [-10.21, 0.0, 14.68], [-8.94, 2.71, 14.68], [-8.94, 1.81, 15.96], [0.0, 0.9, 15.96], [-10.22, 0.0, 17.25], [-8.93, 2.7, 17.23], [-8.95, 1.79, 18.55], [-10.21, 0.91, 18.54], [-10.2, 7.12, 19.8], [-8.94, 2.81, 19.77], [-0.0, 7.03, 7.25], [-8.94, 6.38, 7.03], [-8.94, 5.41, 8.26], [-0.0, 4.53, 8.28], [-10.21, 3.61, 9.6], [-8.94, 6.32, 9.58], [-8.94, 5.42, 10.85], [-10.21, 4.51, 10.85], [0.0, 7.22, 12.13], [-8.94, 6.32, 12.13], [-8.94, 5.42, 13.4], [-10.21, 4.51, 13.4], [-10.21, 3.61, 14.68], [-8.94, 6.32, 14.68], [-8.94, 5.42, 15.96], [0.0, 4.51, 15.96], [-0.01, 3.6, 17.21], [-8.94, 6.32, 17.22], [-8.94, 5.41, 18.54], [-0.0, 4.54, 18.51], [-0.01, 3.47, 19.53], [-8.91, 6.31, 19.74], [-4.67, 4.45, 48.94], [-6.16, 6.13, 48.03], [-8.2, 4.87, 47.62], [-2.45, 5.26, 46.74], [-4.95, 2.76, 47.31], [-7.25, 3.04, 46.45], [-5.27, 6.3, 45.74], [-1.35, 2.59, 45.24], [-8.36, 7.1, 45.11], [-5.37, 3.99, 45.11], [-1.43, 0.37, 44.41], [-9.7, 3.82, 44.13], [-1.86, 4.07, 43.27], [-4.52, 1.13, 43.06], [-8.69, 2.19, 42.69], [-0.44, 0.79, 42.22], [-7.03, 6.13, 42.22], [-1.93, 2.53, 41.41], [-5.54, 4.4, 41.41], [-3.59, 5.81, 40.95], [-9.62, 4.74, 40.57], [-6.96, 0.46, 40.38], [-4.62, 0.19, 39.48], [-6.57, 4.01, 39.23], [-0.05, 0.57, 38.54], [-3.29, 3.44, 38.45], [-6.51, 6.27, 38.37], [-10.21, 2.84, 37.68], [-1.94, 6.65, 37.42], [-9.82, 6.39, 36.53], [-7.16, 2.12, 36.33], [-2.99, 1.05, 35.97], [-1.03, 2.45, 35.51], [-4.65, 4.34, 35.51], [-9.75, 0.72, 34.69], [-6.14, 6.07, 34.68], [-8.09, 4.65, 34.22], [-2.06, 5.72, 33.86], [-4.71, 2.78, 33.68], [-7.04, 3.04, 32.77], [-5.1, 6.45, 32.51], [-1.4, 2.67, 31.82], [-8.39, 7.04, 31.74], [-5.15, 4.19, 31.66], [-1.47, 0.41, 30.96], [-9.72, 3.81, 30.71], [-1.85, 4.08, 29.82], [-4.52, 1.13, 29.63], [-8.69, 2.19, 29.25], [-0.44, 0.79, 28.78], [-7.03, 6.13, 28.79], [-1.93, 2.53, 27.98], [-5.54, 4.4, 27.98], [-3.59, 5.81, 27.51], [-9.61, 4.7, 27.16], [-6.99, 0.48, 26.96], [-4.62, 0.22, 26.09], [-6.5, 4.04, 25.73], [-0.4, 0.06, 25.21], [-3.15, 3.38, 25.09], [-6.49, 6.31, 24.94], [-10.13, 2.37, 24.7], [-2.29, 6.56, 23.8], [-0.0, 6.06, 23.08], [-6.97, 1.99, 22.82], [-3.01, 1.18, 22.44], [-0.93, 2.5, 22.52], [-9.72, 0.76, 21.69]], "largest_force_eV_per_A": 0.174}, "notes_on_the_results": {"warnings": ["Ba₃As₁₄'s bare levels, and so the dipole, are those of its partly filled plane, and may be far from a real surface's. So may the line-up, where the crystals hardly bond."]}, "run_times": ["structure search with the learned potential PET-MAD and D3 (244 atoms): 883 s on 16 vCPUs (AMD EPYC).", "r²SCAN+rVV10 potentials and edges of a bulk crystal in our DFT code, 2 runs (2 to 34 atoms): 5 to 16 s each on 16 vCPUs (AMD EPYC).", "HSE06 band edges of a bulk crystal in our DFT code (2 atoms): 6 s on 16 vCPUs (AMD EPYC).", "HSE06 band edges of a bulk crystal in our DFT code (34 atoms): 66 s on 60 vCPUs (Intel Xeon).", "r²SCAN+rVV10 relaxation of a slab in our DFT code, 3 runs (68 to 244 atoms): 78 to 1,613 s each on 16 vCPUs (AMD EPYC, Intel Xeon).", "r²SCAN+rVV10 single point of a slab in our DFT code, 3 runs (68 to 244 atoms): 47 to 266 s each on 16 vCPUs (AMD EPYC, Intel Xeon)."]}